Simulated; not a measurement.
{"material": "Pnma NiGe(011) on Pmn2₁ Cu₂MgSiSe₄(110)", "family": "metals on semiconductors and insulators", "design": {"substrate": "Cu2MgSiSe4", "film": "NiGe", "fit": 1}, "method": "One abrupt interface between two stoichiometric slabs in vacuum, at 0 K, with the film strained to the substrate. Indices are on the axes of each space group's standard setting. Each crystal was relaxed beforehand in r²SCAN+rVV10 in VASP. The learned potential PET-MAD ranked its faces and endings, and with D3 chose the arrangement, and but for magnetic metals and some other magnets set the film's thinning and inner displacements and each slab's far face, which DFT holds as they are. r²SCAN+rVV10 in our DFT code (PAW, 480 eV, dipole correction) relaxed up to 6 Å on each side of the interface, and the same atoms of each slab alone, for up to three pairs of endings. The values are those of the pair with the highest work of separation less the cost of its two cuts, which is the potential's less what the bare slabs gain in DFT. Band edges are those of the unstrained bulk crystals in HSE06, plus any spin–orbit shift from r²SCAN in VASP, lined up by the atoms' potentials in each slab's middle, and followed to the interface along any field there.", "check_against_measurements": {"summary": "The barriers were compared with published measurements on 249 pairs, whatever face was measured and with a pair's two barriers related by its measured gap, and were 0.45 eV off for electrons and 0.53 for holes (root mean square), with the largest misses on wide gaps. Their differences between two substrates under one metal beat predicting none, though for electrons only narrowly without the gaps of over 5 eV, but those between two metals on one substrate didn't: they were 0.44 eV off against 0.38, though 70% of those measured at 0.2 eV or more had the right sign. The works were compared with those of 62 pairs, mostly from liquid drops on ceramics or glass and then raised by 28% (the median by which the solid metals' calculated surface energies exceed their liquids' measured surface tensions), and were 0.76 J/m² too high on average, most of all on nitrides, SiC and diamond, and their differences were worse than predicting none (1.04 against 0.54 J/m²). The dipole is unchecked. Where two metals' barriers were calculated to differ by 0.65 eV or more, the measured difference was typically a third of that, so a ranking of metals is the calculation's, and may not hold in real contacts. The 25 electron barriers that were calculated at 0.6 eV or less, with 1.5 eV or more for holes, were 0.5 eV too low on average. About a fifth of the library was added after this comparison: most of its magnets, ordered alloys and semimetals, every crystal of over 24 atoms, and those with Pr, Nd or a noble gas. Eleven electron barriers with those metals, seven of them Cr's, were then 0.77 eV off, or 0.43 without Cr on BN, which was 2.2 eV too low. Three more were stopped unfinished.", "properties": {"electron barrier": {"bar": "missed, with an error in a change of substrate of 0.63 eV, against a bar of 0.40 and 1.31 for predicting no change", "least_change_taken_as_resolved": "0.65 eV"}, "hole barrier": {"bar": "missed, with an error in a change of substrate of 0.80 eV, against a bar of 0.40 and 1.71 for predicting no change", "least_change_taken_as_resolved": "0.8 eV"}}, "failed": {"a barrier's change between two metals on one substrate": "an error of 0.44 eV, against a bar of 0.40 and 0.38 for predicting no change", "work of separation": "an error in a change of 1.04 J/m², against a bar of 0.45 and 0.54 for predicting no change"}}, "known_limit": "Against measurements of liquid metals on crystals with a gap, this method's works of separation did worse than predicting no change. They are those of ideal, clean faces, and can be many times the measured ones, above all on diamond, SiC and nitrides.", "warnings": ["Nothing tests how far the two crystals would react in time, or whether this interface could be grown. Other faces, endings or oxygen contents can give very different values."], "substrate": {"formula": "Cu2MgSiSe4", "space_group": "Pmn2_1", "lattice_lengths_A": [7.916, 6.763, 6.495], "face": "(110)", "cells_in_the_ending": 1, "outer_planes_before_relaxing": "MgSe, CuSe at 0.4 Å, CuSe at 1.3 Å, SiSe at 1.8 Å", "on_the_relaxed_bare_face": "each element's outermost atom lies at a depth of 0.0 Å for Se, 1.0 Å for Cu, 1.0 Å for Mg and 1.7 Å for Si", "hse06_gap_eV": 2.12, "r2scan_rvv10_gap_without_spin_orbit_coupling_eV": 1.35, "spin_orbit_coupling_included": true, "bare_ionisation_energy_eV": 5.66, "bare_electron_affinity_eV": 3.54}, "film": {"formula": "NiGe", "space_group": "Pnma", "lattice_lengths_A": [5.315, 3.426, 5.777], "face": "(011)", "cells_in_the_ending": 1, "outer_planes_before_relaxing": "Ge₂, Ni₂ at 0.8 Å, Ni₂ at 1.2 Å, Ge₂ at 2.0 Å", "on_the_relaxed_bare_face": "each element's outermost atom lies at a depth of 0.0 Å for Ge and 0.9 Å for Ni", "note": "The lattice lengths are the unstrained crystal's, and the bare levels the strained film's.", "bare_work_function_eV": 4.85}, "fit": "2 cells of NiGe(011) on 1 of Cu₂MgSiSe₄(110), with [01-1] along [001], in 67.6 Å² and 144 atoms; the film is strained by −2.1% and −3.3% in the plane and +3.1% along its normal", "values": {"electron_barrier_eV": 1.15, "hole_barrier_eV": 0.97, "work_of_separation_J_per_m2": 0.71, "shortest_distance_across_A": 2.35, "interface_dipole_eV": 0.17}, "standard_errors": {}, "definitions": {"electron_barrier_eV": "The substrate's conduction edge less the Fermi level.", "hole_barrier_eV": "The Fermi level less the substrate's valence edge.", "work_of_separation_J_per_m2": "The energy to part the interface into two relaxed slabs, with the film still strained.", "shortest_distance_across_A": "The shortest distance between an atom of the substrate and one of the film.", "interface_dipole_eV": "How far joining raises the film's levels against the substrate's, from where a common vacuum level puts them."}, "search": ["the learned potential PET-MAD, with D3's dispersion, relaxed 32 placings, and has a work of separation of 0.81 J/m² for this one", "Cu₂MgSiSe₄ ends, before relaxing and in one cell of its face, in MgSe, CuSe at 0.4 Å, CuSe at 1.3 Å, SiSe at 1.8 Å", "NiGe ends, before relaxing and in one cell of its face, in Ge₂, Ni₂ at 0.8 Å, Ni₂ at 1.2 Å, Ge₂ at 2.0 Å"], "other_endings": [], "bonding": "shortest distance across 2.35 Å (Ge–Cu, the film's atom first); contacts within 1.17 times their covalent radii and 0.7 Å of both atoms' shortest: Ge–Cu 3.0 per nm² at 2.35–2.40 Å, Ge–Se 3.0 per nm² at 2.48–2.49 Å, Ni–Cu 3.0 per nm² at 2.65–2.77 Å, Ni–Mg 3.0 per nm² at 2.72–2.82 Å, Ge–Mg 1.5 per nm² at 2.78 Å", "structure": {"cell_A": [[6.495, 0.0, 0.0], [0.0, 10.411, 0.0], [0.0, 0.0, 50.4]], "symbols": "Mg Se Cu Se Cu Se Si Se Se Si Se Cu Se Cu Se Mg Mg Se Cu Se Cu Se Si Se Se Si Se Cu Se Cu Se Mg Mg Se Cu Se Cu Se Si Se Se Si Se Cu Se Cu Se Mg Mg Se Cu Se Cu Se Si Se Se Si Se Cu Se Cu Se Mg Mg Se Cu Se Cu Se Si Se Se Si Se Cu Se Cu Se Mg Ge Ge Ni Ni Ni Ni Ge Ge Ge Ge Ni Ni Ni Ni Ge Ge Ge Ge Ni Ni Ni Ni Ge Ge Ge Ge Ni Ni Ni Ni Ge Ge Ge Ge Ni Ni Ni Ni Ge Ge Ge Ge Ni Ni Ni Ni Ge Ge Ge Ge Ni Ni Ni Ni Ge Ge Ge Ge Ni Ni Ni Ni Ge Ge", "substrate_atoms": 80, "positions_from_the_learned_potential_A": [[6.12, 7.32, 7.56], [3.87, 6.82, 6.54], [3.12, 8.77, 7.59], [0.9, 9.46, 7.11], [6.1, 3.32, 8.49], [3.95, 3.35, 7.69], [3.26, 5.42, 8.24], [0.95, 5.29, 8.29], [4.3, 10.22, 9.02], [0.1, 10.11, 9.13], [0.98, 1.76, 9.54], [3.43, 2.02, 9.57], [4.07, 6.18, 10.29], [6.49, 6.36, 10.23], [0.73, 8.61, 10.77], [3.32, 8.62, 10.79], [0.08, 2.63, 11.76], [3.99, 2.6, 11.8], [3.24, 4.85, 12.17], [0.86, 5.07, 12.17], [6.49, 9.43, 12.91], [4.1, 9.46, 13.12], [3.3, 1.18, 13.46], [1.01, 1.09, 13.56], [4.26, 5.82, 14.12], [0.06, 5.74, 14.22], [0.86, 7.86, 14.56], [3.24, 7.9, 14.77], [4.1, 1.85, 15.51], [6.49, 2.06, 15.51], [0.74, 4.32, 15.88], [3.33, 4.29, 15.92], [0.08, 8.65, 16.9], [3.99, 8.61, 16.95], [3.24, 0.46, 17.31], [0.86, 0.68, 17.31], [6.49, 5.03, 18.05], [4.1, 5.07, 18.26], [3.3, 7.2, 18.61], [1.01, 7.11, 18.71], [4.26, 1.43, 19.26], [0.06, 1.35, 19.36], [0.86, 3.47, 19.7], [3.24, 3.51, 19.91], [4.1, 7.87, 20.65], [6.49, 8.08, 20.65], [0.74, 10.34, 21.02], [3.33, 10.3, 21.06], [0.08, 4.26, 22.05], [3.99, 4.22, 22.09], [3.24, 6.48, 22.45], [0.86, 6.7, 22.46], [6.49, 0.64, 23.19], [4.1, 0.68, 23.4], [3.3, 2.8, 23.75], [1.01, 2.72, 23.85], [4.26, 7.45, 24.4], [0.06, 7.37, 24.5], [0.86, 9.49, 24.84], [3.24, 9.53, 25.06], [4.1, 3.47, 25.79], [6.49, 3.69, 25.8], [0.74, 5.97, 26.2], [3.34, 5.91, 26.25], [0.12, 10.18, 27.23], [4.03, 10.16, 27.21], [3.28, 2.0, 27.53], [0.89, 2.25, 27.47], [0.0, 6.65, 28.42], [4.08, 6.56, 28.68], [3.32, 8.7, 28.83], [1.06, 8.74, 29.15], [4.31, 2.96, 29.47], [0.1, 3.11, 29.43], [0.8, 5.12, 30.13], [3.12, 4.73, 30.56], [4.4, 9.58, 30.68], [0.37, 9.78, 31.35], [0.99, 1.63, 30.98], [3.58, 1.46, 31.53], [1.93, 1.16, 43.86], [5.18, 0.33, 43.86], [3.89, 2.04, 42.97], [0.64, 4.65, 42.98], [0.01, 1.97, 42.74], [3.25, 9.93, 42.74], [1.95, 3.02, 41.92], [5.19, 3.67, 41.92], [3.61, 1.02, 40.92], [0.36, 0.46, 40.92], [5.5, 2.11, 40.04], [2.25, 4.58, 40.04], [1.72, 2.01, 39.72], [4.97, 9.89, 39.72], [3.62, 3.04, 38.82], [0.37, 3.64, 38.82], [5.32, 1.04, 37.91], [2.08, 0.44, 37.92], [0.73, 2.06, 36.99], [3.98, 4.62, 37.05], [3.44, 1.97, 36.68], [0.21, 9.93, 36.69], [5.34, 3.06, 35.87], [2.09, 3.64, 35.86], [0.46, 1.05, 34.77], [3.71, 0.39, 34.75], [2.44, 2.16, 34.02], [5.63, 4.59, 34.04], [4.95, 2.12, 33.77], [1.73, 9.8, 33.68], [0.47, 2.97, 32.98], [3.76, 3.94, 32.78], [1.93, 6.36, 43.86], [5.18, 5.54, 43.86], [3.89, 7.25, 42.97], [0.64, 9.85, 42.98], [0.01, 7.17, 42.74], [3.25, 4.73, 42.74], [1.95, 8.23, 41.92], [5.19, 8.87, 41.92], [3.61, 6.22, 40.92], [0.36, 5.67, 40.92], [5.5, 7.31, 40.04], [2.25, 9.78, 40.04], [1.72, 7.22, 39.72], [4.97, 4.68, 39.72], [3.62, 8.25, 38.82], [0.37, 8.85, 38.82], [5.32, 6.26, 37.93], [2.08, 5.66, 37.93], [0.73, 7.3, 37.03], [3.97, 9.82, 36.98], [3.45, 7.21, 36.68], [0.18, 4.7, 36.73], [5.35, 8.29, 35.82], [2.07, 8.83, 35.79], [0.47, 6.25, 34.89], [3.7, 5.59, 34.89], [2.37, 7.25, 33.99], [5.67, 9.75, 33.92], [5.04, 7.17, 33.82], [1.78, 4.67, 33.79], [0.48, 7.98, 32.83], [3.71, 8.8, 32.93]], "relaxed_positions_A": [[6.12, 7.32, 7.56], [3.87, 6.82, 6.54], [3.12, 8.77, 7.59], [0.9, 9.46, 7.11], [6.1, 3.32, 8.49], [3.95, 3.35, 7.69], [3.26, 5.42, 8.24], [0.95, 5.29, 8.29], [4.3, 10.22, 9.02], [0.1, 10.11, 9.13], [0.98, 1.76, 9.54], [3.43, 2.02, 9.57], [4.07, 6.18, 10.29], [6.49, 6.36, 10.23], [0.73, 8.61, 10.77], [3.32, 8.62, 10.79], [0.08, 2.63, 11.76], [3.99, 2.6, 11.8], [3.24, 4.85, 12.17], [0.86, 5.07, 12.17], [6.49, 9.43, 12.91], [4.1, 9.46, 13.12], [3.3, 1.18, 13.46], [1.01, 1.09, 13.56], [4.26, 5.82, 14.12], [0.06, 5.74, 14.22], [0.86, 7.86, 14.56], [3.24, 7.9, 14.77], [4.1, 1.85, 15.51], [6.49, 2.06, 15.51], [0.74, 4.32, 15.88], [3.33, 4.29, 15.92], [0.08, 8.65, 16.9], [3.99, 8.61, 16.95], [3.24, 0.46, 17.31], [0.86, 0.68, 17.31], [6.49, 5.03, 18.05], [4.1, 5.07, 18.26], [3.3, 7.2, 18.61], [1.01, 7.11, 18.71], [4.26, 1.43, 19.26], [0.06, 1.35, 19.36], [0.86, 3.47, 19.7], [3.24, 3.51, 19.91], [4.1, 7.87, 20.65], [6.49, 8.08, 20.65], [0.74, 10.34, 21.02], [3.33, 10.3, 21.06], [0.08, 4.26, 22.05], [3.99, 4.22, 22.09], [3.24, 6.48, 22.45], [0.86, 6.7, 22.46], [6.49, 0.64, 23.19], [4.1, 0.68, 23.4], [3.3, 2.8, 23.75], [1.01, 2.72, 23.85], [4.26, 7.45, 24.4], [0.06, 7.37, 24.5], [0.86, 9.49, 24.84], [3.24, 9.53, 25.06], [4.1, 3.47, 25.79], [6.49, 3.69, 25.8], [0.73, 5.98, 26.21], [3.34, 5.92, 26.27], [0.11, 10.17, 27.23], [4.01, 10.17, 27.21], [3.26, 2.02, 27.53], [0.88, 2.23, 27.46], [0.0, 6.69, 28.42], [4.09, 6.57, 28.7], [3.32, 8.71, 28.84], [1.05, 8.75, 29.18], [4.3, 2.99, 29.45], [0.1, 3.11, 29.41], [0.81, 5.12, 30.08], [3.13, 4.76, 30.63], [4.39, 9.63, 30.69], [0.35, 9.8, 31.4], [0.97, 1.64, 30.99], [3.57, 1.52, 31.52], [1.97, 1.15, 43.91], [5.21, 0.32, 43.91], [3.92, 2.03, 43.02], [0.67, 4.64, 43.02], [0.04, 1.96, 42.78], [3.29, 9.92, 42.78], [1.98, 3.01, 41.97], [5.22, 3.66, 41.97], [3.64, 1.01, 40.96], [0.39, 0.46, 40.97], [5.53, 2.1, 40.09], [2.28, 4.57, 40.09], [1.76, 2.0, 39.77], [5.0, 9.88, 39.77], [3.65, 3.03, 38.86], [0.4, 3.64, 38.86], [5.32, 1.04, 37.95], [2.08, 0.42, 37.94], [0.74, 2.05, 37.01], [4.0, 4.62, 37.1], [3.44, 1.96, 36.72], [0.19, 9.92, 36.74], [5.33, 3.05, 35.89], [2.11, 3.63, 35.89], [0.46, 1.03, 34.79], [3.71, 0.38, 34.75], [2.43, 2.14, 34.02], [5.63, 4.59, 34.07], [4.93, 2.11, 33.79], [1.72, 9.79, 33.67], [0.46, 2.98, 33.01], [3.75, 3.97, 32.81], [1.97, 6.35, 43.91], [5.21, 5.53, 43.91], [3.92, 7.24, 43.02], [0.67, 9.84, 43.02], [0.04, 7.16, 42.78], [3.29, 4.72, 42.78], [1.98, 8.22, 41.97], [5.22, 8.87, 41.97], [3.64, 6.22, 40.96], [0.39, 5.66, 40.97], [5.53, 7.31, 40.09], [2.28, 9.78, 40.09], [1.76, 7.21, 39.77], [5.0, 4.67, 39.77], [3.65, 8.24, 38.86], [0.4, 8.84, 38.86], [5.33, 6.27, 37.95], [2.08, 5.64, 37.96], [0.75, 7.28, 37.07], [3.97, 9.81, 36.98], [3.44, 7.22, 36.73], [0.19, 4.68, 36.75], [5.36, 8.28, 35.85], [2.06, 8.83, 35.81], [0.46, 6.26, 34.92], [3.71, 5.6, 34.92], [2.37, 7.25, 34.03], [5.66, 9.75, 33.91], [5.03, 7.17, 33.85], [1.78, 4.66, 33.85], [0.46, 7.94, 32.82], [3.71, 8.76, 32.91]], "largest_force_eV_per_A": 0.02}, "run_times": ["structure search with the learned potential PET-MAD and D3 (144 atoms): 348 s on 16 vCPUs (AMD EPYC).", "r²SCAN+rVV10 potentials and edges of a bulk crystal in our DFT code (16 atoms): 14 s on 16 vCPUs (AMD EPYC).", "HSE06 band edges of a bulk crystal in our DFT code (16 atoms): 12 s on 16 vCPUs (Intel Xeon).", "r²SCAN+rVV10 relaxation of a slab in our DFT code, 3 runs (64 to 144 atoms): 134 to 657 s each on 16 vCPUs (AMD EPYC, Intel Xeon).", "r²SCAN+rVV10 single point of a slab in our DFT code (144 atoms): 377 s on 60 vCPUs (AMD EPYC).", "r²SCAN+rVV10 single point of a slab in our DFT code, 2 runs (64 to 80 atoms): 90 to 245 s each on 16 vCPUs (AMD EPYC)."]}